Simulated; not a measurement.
{"material": "Pnma Sb₂S₃(100) on P-4m2 InGaAs₂(001) [zincblende (100)]", "family": "junctions of semiconductors and insulators", "design": {"substrate": "InGaAs2", "film": "Sb2S3", "fit": 1}, "method": "One abrupt interface between two stoichiometric slabs in vacuum, at 0 K, with the film strained to the substrate. Indices are on the axes of each space group's standard setting. Each crystal was relaxed beforehand in r²SCAN+rVV10 in VASP. The learned potential PET-MAD ranked its faces and endings, and with D3 chose the arrangement, and but for magnetic metals and some other magnets set the film's thinning and inner displacements and each slab's far face, which DFT holds as they are. r²SCAN+rVV10 in our DFT code (PAW, 480 eV, dipole correction) relaxed up to 6 Å on each side of the interface, and the same atoms of each slab alone, for up to three pairs of endings. The values are those of the pair with the highest work of separation less the cost of its two cuts, which is the potential's less what the bare slabs gain in DFT. Band edges are those of the unstrained bulk crystals in HSE06, plus any spin–orbit shift from r²SCAN in VASP, lined up by the atoms' potentials in each slab's middle, and followed to the interface along any field there.", "check_against_measurements": {"summary": "The valence offsets were compared with published measurements on 103 pairs, whatever face was measured, and the conduction offsets on 40, many of them derived from measured gaps. They were 0.91 and 0.93 eV off (root mean square). Half of the valence offsets were within 0.38 eV, but 19 missed by over 1 eV, and the worst by 3.9 eV. Sorted afterwards, those with a face that is said to be made neutral by a partly filled plane, or with a warning of a field, did no better than predicting no change, and those with a gap of over 6 eV were about 1.2 eV off. The work and the dipole are unchecked. About a fifth of the library was added after this comparison: most of its magnets, ordered alloys and semimetals, every crystal of over 24 atoms, and those with Pr, Nd or a noble gas.", "properties": {"valence offset": {"bar": "missed, with a mean error in a change of 0.92 eV, against a bar of 0.35 and 1.76 for predicting no change", "least_change_taken_as_resolved": "0.95 eV"}, "conduction offset": {"bar": "missed, with a mean error in a change of 0.70 eV, against a bar of 0.35 and 1.42 for predicting no change", "least_change_taken_as_resolved": "0.95 eV"}}}, "warnings": ["Under this face, InGaAs₂'s ordered cell has planes with unlike shares of In and Ga, where a random alloy's are alike. So its bare levels and the values belong to this ordering and ending, and needn't be the alloy's.", "InGaAs₂ is a small ordered cell, which stands for a crystal whose mixed atoms are usually disordered. Its gap and band edges may differ from a random one's by a few tenths of an eV.", "Nothing tests how far the two crystals would react in time, or whether this interface could be grown. Other faces, endings or oxygen contents can give very different values."], "caution": "Some of these results are doubtful; see the notes after them.", "substrate": {"formula": "InGaAs2", "space_group": "P-4m2", "lattice_lengths_A": [4.129, 4.129, 5.929], "face": "(001)", "cells_in_the_ending": 2, "outer_planes_before_relaxing": "In, As₂ at 1.6 Å, Ga₂ at 3.0 Å", "on_the_relaxed_bare_face": "each element's outermost atom lies at a depth of 0.0 Å for In, 0.3 Å for As and 1.8 Å for Ga", "hse06_gap_eV": 0.56, "r2scan_rvv10_gap_without_spin_orbit_coupling_eV": 0.33, "spin_orbit_coupling_included": true, "bare_ionisation_energy_eV": 4.53, "bare_electron_affinity_eV": 3.97}, "film": {"formula": "Sb2S3", "space_group": "Pnma", "lattice_lengths_A": [11.443, 3.839, 11.22], "face": "(100)", "cells_in_the_ending": 1, "outer_planes_before_relaxing": "S, SbS at 0.8 Å, SbS at 1.9 Å, SbS at 2.8 Å", "on_the_relaxed_bare_face": "each element's outermost atom lies at a depth of 0.0 Å for S and 0.7 Å for Sb", "note": "The lattice lengths are the unstrained crystal's, and the bare levels the strained film's.", "hse06_gap_eV": 1.78, "r2scan_rvv10_gap_without_spin_orbit_coupling_eV": 1.47, "spin_orbit_coupling_included": true, "bare_ionisation_energy_eV": 5.82, "bare_electron_affinity_eV": 4.03}, "fit": "3 cells of Sb₂S₃(100) on 8 of InGaAs₂(001), with [010] along [110], in 136.4 Å² and 248 atoms; the film is strained by +4.1% and +1.4% in the plane and −1.7% along its normal", "values": {"valence_offset_eV": -1.6, "conduction_offset_eV": -0.38, "work_of_separation_J_per_m2": 0.33, "shortest_distance_across_A": 2.67, "interface_dipole_eV": -0.31, "alignment": "staggered (type II), with the lower conduction edge in Sb₂S₃ and the higher valence edge in InGaAs₂"}, "standard_errors": {"work_of_separation_J_per_m2": 0.02, "valence_offset_eV": 0.05, "conduction_offset_eV": 0.05, "interface_dipole_eV": 0.13, "shortest_distance_across_A": 0.13}, "definitions": {"valence_offset_eV": "The film's valence edge less the substrate's.", "conduction_offset_eV": "The film's conduction edge less the substrate's.", "work_of_separation_J_per_m2": "The energy to part the interface into two relaxed slabs, with the film still strained.", "shortest_distance_across_A": "The shortest distance between an atom of the substrate and one of the film.", "interface_dipole_eV": "How far joining raises the film's levels against the substrate's, from where a common vacuum level puts them.", "standard_errors": "Rough allowances for tied endings, a field in a slab, charge in r²SCAN's bands or a semimetal's gap on the k-mesh. They aren't statistical, and leave out the method's own error."}, "search": ["the learned potential PET-MAD, with D3's dispersion, relaxed 32 placings of 2 pairs of endings, and has a work of separation of 0.37 J/m² for this one", "InGaAs₂(001) is made neutral by a partly filled outer plane, and ends, before relaxing and in 2 cells of its face, in In, As₂ at 1.6 Å, Ga₂ at 3.0 Å", "Sb₂S₃ ends, before relaxing and in one cell of its face, in S, SbS at 0.8 Å, SbS at 1.9 Å, SbS at 2.8 Å", "InGaAs₂'s indices are on its ordered cell's axes, and its (001) is the (100) face of its parent zincblende"], "other_endings": ["in the same DFT with InGaAs₂ ending in Ga, As₂ at 1.4 Å, In₂ at 3.0 Å, which ranks 0.00 J/m² behind: valence offset −1.50 eV, conduction offset −0.28 eV, dipole −0.57 eV and work of separation 0.29 J/m², with a bare ionisation energy of 4.89 eV for InGaAs₂ and S–Ga nearest across (its joined cell's furthest atom, of Ga, moved 1.18 Å; less sure, for a rearranged bare slab)", "another pair of endings ties with the first, in this ranking or in the potential's alone, so its values could have come first"], "bonding": "shortest distance across 2.67 Å (S–In, the film's atom first); contacts within 1.17 times their covalent radii and 0.7 Å of both atoms' shortest: S–In 2.2 per nm² at 2.67–2.86 Å", "structure": {"cell_A": [[8.257, 8.257, 0.0], [-8.257, 8.257, 0.0], [0.0, 0.0, 60.48]], "symbols": "In As As Ga Ga As As In In As As Ga Ga As As In In As As Ga Ga As As In In As As Ga Ga As As In In As As Ga Ga As As In In As As Ga Ga As As In In As As Ga Ga As As In In As As Ga Ga As As In In As As Ga Ga As As In In As As Ga Ga As As In In As As Ga Ga As As In In As As Ga Ga As As In In As As Ga Ga As As In In As As Ga Ga As As In In As As Ga Ga As As In In As As Ga Ga As As In S Sb S S Sb Sb S S Sb S S Sb S S Sb Sb S S Sb S S Sb S S Sb Sb S S Sb S S Sb S S Sb Sb S S Sb S S Sb S S Sb Sb S S Sb S S Sb S S Sb Sb S S Sb S S Sb S S Sb Sb S S Sb S S Sb S S Sb Sb S S Sb S S Sb S S Sb Sb S S Sb S S Sb S S Sb Sb S S Sb S S Sb S S Sb Sb S S Sb S S Sb S S Sb Sb S S Sb S", "substrate_atoms": 128, "positions_from_the_learned_potential_A": [[-0.0, 0.0, 7.76], [0.0, 5.79, 8.01], [0.0, 2.47, 8.01], [-2.07, 6.19, 9.46], [6.19, 10.32, 9.46], [2.08, 4.13, 10.86], [-2.08, 4.13, 10.86], [0.0, 0.0, 12.45], [0.0, 4.13, 12.45], [0.0, 6.19, 14.06], [0.0, 2.06, 14.06], [-2.06, 6.19, 15.42], [-2.06, 2.06, 15.42], [2.06, 4.13, 16.78], [-2.06, 4.13, 16.78], [0.0, 0.0, 18.38], [0.0, 4.13, 18.38], [0.0, 6.19, 19.98], [0.0, 2.06, 19.98], [-2.06, 6.19, 21.35], [-2.06, 2.06, 21.35], [2.06, 4.13, 22.71], [-2.06, 4.13, 22.71], [0.0, 0.0, 24.31], [0.0, 4.13, 24.31], [-0.0, 6.19, 25.9], [-0.03, 2.08, 25.85], [-2.02, 6.18, 27.33], [-2.07, 2.14, 27.25], [2.29, 4.08, 28.6], [-2.47, 4.14, 28.69], [-0.09, 4.11, 29.63], [-4.13, 4.13, 7.76], [-4.13, 9.92, 8.01], [-4.13, 6.6, 8.01], [-6.19, 10.32, 9.46], [2.06, 14.45, 9.46], [-2.05, 8.26, 10.86], [-6.2, 8.26, 10.86], [-4.13, 4.13, 12.45], [-4.13, 8.26, 12.45], [-4.13, 10.32, 14.06], [-4.13, 6.19, 14.06], [2.06, 2.06, 15.42], [-6.19, 6.19, 15.42], [-2.06, 8.26, 16.78], [-6.19, 8.26, 16.78], [-4.13, 4.13, 18.38], [-4.13, 8.26, 18.38], [-4.13, 10.32, 19.98], [-4.13, 6.19, 19.98], [2.06, 2.06, 21.35], [-6.19, 6.19, 21.35], [-2.06, 8.26, 22.71], [-6.19, 8.26, 22.71], [-4.13, 4.13, 24.31], [-4.13, 8.26, 24.31], [-4.14, 10.3, 25.92], [-4.11, 6.22, 25.93], [1.98, 2.06, 27.24], [2.08, 14.41, 27.33], [-1.64, 8.27, 28.83], [-6.61, 8.25, 28.73], [-4.12, 8.24, 29.01], [4.13, 4.13, 7.76], [4.13, 9.92, 8.01], [4.13, 6.6, 8.01], [2.06, 10.32, 9.46], [2.06, 6.19, 9.46], [6.21, 8.26, 10.86], [2.05, 8.26, 10.86], [4.13, 4.13, 12.45], [4.13, 8.26, 12.45], [4.13, 10.32, 14.06], [4.13, 6.19, 14.06], [2.06, 10.32, 15.42], [2.06, 6.19, 15.42], [6.19, 8.26, 16.78], [2.06, 8.26, 16.78], [4.13, 4.13, 18.38], [4.13, 8.26, 18.38], [4.13, 10.32, 19.98], [4.13, 6.19, 19.98], [2.06, 10.32, 21.35], [2.06, 6.19, 21.35], [6.19, 8.26, 22.71], [2.06, 8.26, 22.71], [4.13, 4.13, 24.31], [4.13, 8.26, 24.31], [4.12, 10.32, 25.89], [4.11, 6.2, 25.89], [2.1, 10.29, 27.33], [2.05, 6.2, 27.29], [6.62, 8.32, 28.56], [1.78, 8.24, 28.74], [4.23, 8.18, 29.41], [-0.0, 8.26, 7.76], [0.0, 14.05, 8.01], [0.0, 10.73, 8.01], [-2.07, 14.45, 9.46], [-2.06, 10.32, 9.46], [2.08, 12.38, 10.86], [-2.08, 12.38, 10.86], [0.0, 8.26, 12.45], [0.0, 12.39, 12.45], [0.0, 14.45, 14.06], [-0.0, 10.32, 14.06], [-2.06, 14.45, 15.42], [-2.06, 10.32, 15.42], [2.06, 12.39, 16.78], [-2.06, 12.39, 16.78], [0.0, 8.26, 18.38], [0.0, 12.39, 18.38], [0.0, 14.45, 19.98], [-0.0, 10.32, 19.98], [-2.06, 14.45, 21.35], [-2.06, 10.32, 21.35], [2.06, 12.39, 22.71], [-2.06, 12.39, 22.71], [0.0, 8.26, 24.31], [0.0, 12.39, 24.31], [0.02, 14.42, 25.9], [0.01, 10.34, 25.94], [6.18, 6.25, 27.24], [-2.07, 10.3, 27.33], [2.47, 12.37, 28.81], [-2.49, 12.44, 28.73], [-0.01, 12.38, 29.06], [-0.13, 10.14, 52.72], [-0.32, 7.56, 52.08], [-3.56, 10.81, 52.02], [2.38, 7.63, 51.04], [-1.38, 11.39, 50.88], [2.64, 4.61, 50.13], [-0.92, 8.17, 49.8], [4.96, 5.05, 49.14], [1.69, 8.31, 48.79], [1.58, 5.67, 48.15], [-1.22, 11.23, 47.13], [-3.84, 11.11, 46.49], [-0.59, 7.84, 46.23], [4.52, 5.49, 45.44], [-0.11, 10.11, 45.19], [1.47, 5.81, 44.48], [-3.16, 10.43, 44.23], [1.95, 8.09, 43.45], [-3.07, 13.05, 43.18], [2.59, 4.69, 42.54], [-0.17, 10.19, 41.52], [-0.33, 7.55, 40.87], [-3.54, 10.83, 40.61], [2.34, 7.68, 39.82], [-1.27, 11.31, 39.57], [2.64, 4.6, 38.87], [-0.97, 8.23, 38.6], [4.92, 5.08, 37.83], [1.68, 8.37, 37.55], [1.53, 5.73, 36.92], [-1.12, 11.27, 35.85], [-3.88, 11.06, 35.32], [-0.75, 7.91, 34.87], [4.53, 5.31, 34.39], [-0.29, 10.14, 33.82], [1.3, 6.0, 33.43], [-3.08, 10.28, 33.08], [1.82, 8.18, 32.3], [-3.24, 13.03, 32.01], [2.47, 4.83, 31.57], [-2.89, 7.39, 52.72], [-3.07, 4.81, 52.08], [-6.31, 8.06, 52.02], [-0.37, 4.87, 51.04], [-4.13, 8.64, 50.88], [-0.11, 1.86, 50.13], [-3.67, 5.42, 49.8], [2.21, 2.29, 49.14], [-1.07, 5.55, 48.79], [-1.17, 2.92, 48.15], [-3.98, 8.48, 47.13], [-6.59, 8.36, 46.49], [-3.34, 5.08, 46.23], [1.77, 2.73, 45.44], [-2.86, 7.36, 45.19], [-1.28, 3.06, 44.48], [-5.91, 7.68, 44.23], [-0.8, 5.34, 43.45], [-5.83, 10.3, 43.18], [-0.16, 1.94, 42.54], [-2.92, 7.44, 41.52], [-3.08, 4.8, 40.87], [-6.29, 8.08, 40.61], [-0.42, 4.93, 39.82], [-4.02, 8.56, 39.57], [-0.11, 1.85, 38.87], [-3.73, 5.48, 38.6], [2.17, 2.32, 37.83], [-1.08, 5.62, 37.55], [-1.22, 2.97, 36.92], [-4.08, 8.3, 35.84], [-6.69, 8.32, 35.19], [-3.32, 5.0, 34.73], [1.85, 2.69, 34.3], [-3.01, 7.49, 33.8], [-1.56, 3.25, 33.24], [-6.05, 7.74, 32.84], [-0.8, 5.4, 32.02], [-5.94, 10.37, 31.97], [-0.15, 2.04, 31.35], [2.62, 12.89, 52.72], [2.43, 10.31, 52.08], [-0.8, 13.56, 52.02], [5.13, 10.38, 51.04], [1.37, 14.14, 50.88], [5.39, 7.36, 50.13], [1.84, 10.92, 49.8], [7.71, 7.8, 49.14], [4.44, 11.06, 48.79], [4.33, 8.42, 48.15], [1.53, 13.98, 47.13], [-1.08, 13.86, 46.49], [2.16, 10.59, 46.23], [7.27, 8.24, 45.44], [2.64, 12.86, 45.19], [4.22, 8.57, 44.48], [-0.41, 13.18, 44.23], [4.7, 10.84, 43.45], [-0.32, 15.8, 43.18], [5.34, 7.44, 42.54], [2.58, 12.94, 41.52], [2.43, 10.3, 40.87], [-0.79, 13.58, 40.61], [5.09, 10.43, 39.82], [1.48, 14.07, 39.57], [5.39, 7.35, 38.87], [1.78, 10.98, 38.6], [7.67, 7.83, 37.83], [4.43, 11.12, 37.55], [4.28, 8.48, 36.92], [1.57, 13.93, 35.74], [-1.14, 13.84, 35.2], [2.2, 10.65, 34.86], [7.25, 8.25, 34.15], [2.64, 12.89, 33.76], [3.82, 8.92, 33.59], [-0.49, 13.25, 32.85], [4.62, 10.73, 32.02], [-0.45, 15.77, 31.88], [5.11, 7.3, 31.7]], "relaxed_positions_A": [[-0.0, 0.0, 7.76], [0.0, 5.79, 8.01], [0.0, 2.47, 8.01], [-2.07, 6.19, 9.46], [6.19, 10.32, 9.46], [2.08, 4.13, 10.86], [-2.08, 4.13, 10.86], [0.0, 0.0, 12.45], [0.0, 4.13, 12.45], [0.0, 6.19, 14.06], [0.0, 2.06, 14.06], [-2.06, 6.19, 15.42], [-2.06, 2.06, 15.42], [2.06, 4.13, 16.78], [-2.06, 4.13, 16.78], [0.0, 0.0, 18.38], [0.0, 4.13, 18.38], [0.0, 6.19, 19.98], [0.0, 2.06, 19.98], [-2.06, 6.19, 21.35], [-2.06, 2.06, 21.35], [2.06, 4.13, 22.71], [-2.06, 4.13, 22.71], [0.0, 0.0, 24.31], [0.0, 4.13, 24.31], [0.0, 6.19, 25.91], [-0.03, 2.07, 25.86], [-2.04, 6.18, 27.31], [-2.07, 2.15, 27.25], [2.31, 4.06, 28.61], [-2.49, 4.16, 28.7], [-0.1, 4.14, 29.52], [-4.13, 4.13, 7.76], [-4.13, 9.92, 8.01], [-4.13, 6.6, 8.01], [-6.19, 10.32, 9.46], [2.06, 14.45, 9.46], [-2.05, 8.26, 10.86], [-6.2, 8.26, 10.86], [-4.13, 4.13, 12.45], [-4.13, 8.26, 12.45], [-4.13, 10.32, 14.06], [-4.13, 6.19, 14.06], [2.06, 2.06, 15.42], [-6.19, 6.19, 15.42], [-2.06, 8.26, 16.78], [-6.19, 8.26, 16.78], [-4.13, 4.13, 18.38], [-4.13, 8.26, 18.38], [-4.13, 10.32, 19.98], [-4.13, 6.19, 19.98], [2.06, 2.06, 21.35], [-6.19, 6.19, 21.35], [-2.06, 8.26, 22.71], [-6.19, 8.26, 22.71], [-4.13, 4.13, 24.31], [-4.13, 8.26, 24.31], [-4.14, 10.3, 25.92], [-4.13, 6.21, 25.93], [2.0, 2.05, 27.24], [2.07, 14.39, 27.33], [-1.64, 8.26, 28.81], [-6.58, 8.24, 28.77], [-4.11, 8.24, 29.08], [4.13, 4.13, 7.76], [4.13, 9.92, 8.01], [4.13, 6.6, 8.01], [2.06, 10.32, 9.46], [2.06, 6.19, 9.46], [6.21, 8.26, 10.86], [2.05, 8.26, 10.86], [4.13, 4.13, 12.45], [4.13, 8.26, 12.45], [4.13, 10.32, 14.06], [4.13, 6.19, 14.06], [2.06, 10.32, 15.42], [2.06, 6.19, 15.42], [6.19, 8.26, 16.78], [2.06, 8.26, 16.78], [4.13, 4.13, 18.38], [4.13, 8.26, 18.38], [4.13, 10.32, 19.98], [4.13, 6.19, 19.98], [2.06, 10.32, 21.35], [2.06, 6.19, 21.35], [6.19, 8.26, 22.71], [2.06, 8.26, 22.71], [4.13, 4.13, 24.31], [4.13, 8.26, 24.31], [4.11, 10.32, 25.9], [4.12, 6.2, 25.9], [2.07, 10.28, 27.32], [2.06, 6.2, 27.3], [6.62, 8.33, 28.58], [1.74, 8.25, 28.76], [4.21, 8.27, 29.3], [-0.0, 8.26, 7.76], [0.0, 14.05, 8.01], [0.0, 10.73, 8.01], [-2.07, 14.45, 9.46], [-2.06, 10.32, 9.46], [2.08, 12.38, 10.86], [-2.08, 12.38, 10.86], [0.0, 8.26, 12.45], [0.0, 12.39, 12.45], [0.0, 14.45, 14.06], [0.0, 10.32, 14.06], [-2.06, 14.45, 15.42], [-2.06, 10.32, 15.42], [2.06, 12.39, 16.78], [-2.06, 12.39, 16.78], [0.0, 8.26, 18.38], [0.0, 12.39, 18.38], [0.0, 14.45, 19.98], [0.0, 10.32, 19.98], [-2.06, 14.45, 21.35], [-2.06, 10.32, 21.35], [2.06, 12.39, 22.71], [-2.06, 12.39, 22.71], [0.0, 8.26, 24.31], [0.0, 12.39, 24.31], [0.02, 14.43, 25.91], [-0.01, 10.34, 25.93], [6.19, 6.25, 27.25], [-2.08, 10.28, 27.32], [2.45, 12.35, 28.83], [-2.49, 12.45, 28.75], [-0.02, 12.39, 29.11], [-0.15, 10.14, 52.71], [-0.33, 7.56, 52.06], [-3.57, 10.81, 52.0], [2.36, 7.62, 51.02], [-1.4, 11.39, 50.87], [2.63, 4.61, 50.12], [-0.93, 8.17, 49.79], [4.94, 5.04, 49.13], [1.67, 8.31, 48.78], [1.56, 5.67, 48.14], [-1.24, 11.23, 47.12], [-3.85, 11.11, 46.47], [-0.61, 7.83, 46.21], [4.51, 5.49, 45.43], [-0.12, 10.11, 45.18], [1.46, 5.81, 44.47], [-3.18, 10.43, 44.21], [1.94, 8.09, 43.43], [-3.09, 13.05, 43.17], [2.57, 4.69, 42.53], [-0.18, 10.19, 41.5], [-0.34, 7.55, 40.86], [-3.55, 10.83, 40.59], [2.32, 7.68, 39.8], [-1.29, 11.31, 39.55], [2.63, 4.6, 38.85], [-0.99, 8.23, 38.59], [4.9, 5.07, 37.82], [1.66, 8.37, 37.54], [1.51, 5.73, 36.91], [-1.14, 11.27, 35.83], [-3.88, 11.09, 35.27], [-0.72, 7.89, 34.91], [4.53, 5.34, 34.38], [-0.19, 10.12, 33.83], [1.29, 5.92, 33.45], [-3.14, 10.31, 33.04], [1.81, 8.14, 32.35], [-3.2, 13.03, 31.98], [2.5, 4.83, 31.56], [-2.9, 7.39, 52.71], [-3.09, 4.81, 52.06], [-6.32, 8.06, 52.0], [-0.39, 4.87, 51.02], [-4.15, 8.64, 50.87], [-0.13, 1.86, 50.12], [-3.68, 5.42, 49.79], [2.19, 2.29, 49.13], [-1.08, 5.55, 48.78], [-1.19, 2.92, 48.14], [-3.99, 8.48, 47.12], [-6.6, 8.36, 46.47], [-3.36, 5.08, 46.21], [1.76, 2.73, 45.43], [-2.88, 7.35, 45.18], [-1.3, 3.06, 44.47], [-5.93, 7.68, 44.21], [-0.82, 5.33, 43.43], [-5.84, 10.3, 43.17], [-0.18, 1.94, 42.53], [-2.94, 7.44, 41.5], [-3.09, 4.79, 40.86], [-6.31, 8.08, 40.59], [-0.43, 4.93, 39.8], [-4.04, 8.56, 39.55], [-0.13, 1.85, 38.85], [-3.74, 5.48, 38.59], [2.15, 2.32, 37.82], [-1.09, 5.61, 37.54], [-1.24, 2.97, 36.91], [-4.09, 8.33, 35.85], [-6.7, 8.34, 35.16], [-3.31, 5.0, 34.78], [1.81, 2.71, 34.26], [-2.98, 7.44, 33.86], [-1.49, 3.16, 33.19], [-6.04, 7.75, 32.83], [-0.8, 5.34, 32.01], [-5.9, 10.39, 31.92], [-0.16, 2.01, 31.29], [2.6, 12.89, 52.71], [2.42, 10.31, 52.06], [-0.82, 13.56, 52.0], [5.12, 10.38, 51.02], [1.36, 14.14, 50.87], [5.38, 7.36, 50.12], [1.82, 10.92, 49.79], [7.7, 7.8, 49.13], [4.42, 11.06, 48.78], [4.32, 8.42, 48.14], [1.51, 13.98, 47.12], [-1.1, 13.86, 46.47], [2.15, 10.59, 46.21], [7.26, 8.24, 45.43], [2.63, 12.86, 45.18], [4.21, 8.57, 44.47], [-0.42, 13.18, 44.21], [4.69, 10.84, 43.43], [-0.34, 15.8, 43.17], [5.33, 7.44, 42.53], [2.57, 12.94, 41.5], [2.41, 10.3, 40.86], [-0.8, 13.58, 40.59], [5.07, 10.43, 39.8], [1.47, 14.06, 39.55], [5.38, 7.35, 38.85], [1.76, 10.98, 38.59], [7.66, 7.83, 37.82], [4.41, 11.12, 37.54], [4.27, 8.48, 36.91], [1.57, 13.96, 35.75], [-1.13, 13.84, 35.17], [2.18, 10.62, 34.87], [7.25, 8.27, 34.1], [2.64, 12.88, 33.8], [3.94, 8.79, 33.49], [-0.46, 13.23, 32.85], [4.63, 10.73, 32.01], [-0.41, 15.81, 31.8], [5.11, 7.32, 31.63]], "largest_force_eV_per_A": 0.04}, "notes_on_the_results": {"warnings": ["InGaAs₂'s bare levels, and so the dipole, are those of its partly filled plane, and may be far from a real surface's. So may the line-up, where the crystals hardly bond."]}, "run_times": ["structure search with the learned potential PET-MAD and D3 (248 atoms): 637 s on 16 vCPUs (AMD EPYC).", "r²SCAN+rVV10 potentials and edges of a bulk crystal in our DFT code, 2 runs (4 to 20 atoms): 6 s each on 16 vCPUs (AMD EPYC).", "HSE06 band edges of a bulk crystal in our DFT code, 2 runs (4 to 20 atoms): 7 to 18 s each on 16 vCPUs (AMD EPYC).", "r²SCAN+rVV10 relaxation of a slab in our DFT code, 5 runs (120 to 248 atoms): 135 to 1,327 s each on 16 vCPUs (AMD EPYC).", "r²SCAN+rVV10 single point of a slab in our DFT code, 5 runs (120 to 248 atoms): 48 to 417 s each on 16 vCPUs (AMD EPYC)."]}